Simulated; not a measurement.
{"property": "ideal tensile strength", "host": "InAs", "host_structure": "zinc-blende", "load": "tension along [1 0 0]", "hydrostatic_pressure_GPa": 4, "series": ["The ideal strength of zinc-blende InAs in tension along [1 0 0], by pressure"], "definition": "The crystal is stretched along [1 0 0], which is z, with its atoms and the other five stresses relaxed. The x axis is along [0 1 0]. The pressure, which is negative in tension, is applied first and kept. Strains are from that state, and stresses are beyond it. The ideal strength is the first peak of the true stress against the engineering strain, along a path that keeps the cell's periodicity and the symmetry that the load leaves. It is an upper bound for a crystal with no defects, and real ones usually fail far below it.", "method": "r²SCAN, PBEsol and RPBE each relaxed the crystal and followed its own path, in VASP 6.6.1 (a patched build), in a cell of 2 atoms with 4,096 k-points and Gaussian smearing of 0.1 eV. All values are from plane waves to 600 eV and the PAW datasets In_d_GW and As_d. Stresses were corrected for the basis's Pulay stress. An optimiser of ours relaxed whatever the load's symmetry leaves free, until what was left should change the stress by about 1% or 0.02 GPa, though a point, even the peak, can be some 6% high where the crystal is about to give way. The highest point was then nudged, within that symmetry, and relaxed again more tightly. A fall of under 2% or 0.03 GPa isn't counted as a peak. The peak is the highest calculated point, so its strain can be off by half a step, and its stress can be about 2% low. HSE06 is a single point at r²SCAN's peak, on 125 k-points. Its stress is the slope of its energy along that path, with r²SCAN's change to the finer mesh added, so it only estimates its own peak. The runs had no spin, and at the highest stress a start from parallel moments found no lower state. r²SCAN's path was tested near its highest stress, and further back if it was unstable there. The test took the phonons by finite displacements (Phonopy), at the 16 wavevectors of a supercell of 32 atoms with 64 k-points, and long waves in every direction from the elastic constants under that stress. It misses instabilities at other wavevectors, and any that has healed by that strain. Wavevectors are in the conventional cell's reciprocal vectors. Gaps are those on the k-mesh. There is no spin–orbit coupling, zero-point motion or temperature.", "known_errors": "Values of this sort haven't been checked against measurements. In a sample of cases, a finer k-mesh with less smearing moved most peaks by under 1%, but several metals' by up to 7%. Where a curve pauses, the mesh can also decide whether that pause counts as the first peak, and so change the value severalfold. Single points in a second code, our DFT code, on the same structures gave most peak stresses within 2%, and all over 1 GPa within 6%. Where PBEsol's peak was estimated in the same way as HSE06's, as a test, it missed that functional's own by 1% at the median, but by over 10% in a few cases.", "peak_stress_GPa": {"r2SCAN": 17.2, "PBEsol": 14.2, "RPBE": 13.3, "HSE06": 18.2}, "agreement": "The methods span 4.9 GPa, or 31% of their mean size.", "strain_at_the_peak_percent": {"r2SCAN": 30.0, "PBEsol": 27.5, "RPBE": 30.0}, "how_the_path_ends": {"r2SCAN, PBEsol and RPBE": "The stress passes through a smooth peak."}, "earlier_instability": "In r²SCAN the path becomes unstable at about 22.3% strain and 14.8 GPa, which is 86% of its highest stress, by a long elastic wave that runs along about (0.7, -0.7, 0) in x, y and z and moves the atoms along (0.7, 0.7, 0). Beyond that the crystal would leave this path. It may fail there, or turn into a less symmetric form that carries more, which wasn't followed.", "unstrained_crystal": {"space_group": "F-43m (216)", "conventional_cell_to_which_the_indices_refer": {"r2SCAN": {"a_ang": 5.988}, "PBEsol": {"a_ang": 5.963}, "RPBE": {"a_ang": 6.098}}, "structure_r2SCAN": {"cell_ang": [[2.994, 2.994, 0.0], [0.0, 2.994, 2.994], [2.994, 0.0, 2.994]], "atoms_ang": ["In 0.000 0.000 0.000", "As 1.497 1.497 1.497"]}}, "path_r2SCAN": {"columns": ["strain_percent", "stress_GPa", "enthalpy_meV_per_atom", "volume_change_percent", "strain_along_x_percent", "strain_along_y_percent", "the_In–As_bond_that_stretches_most_ang", "gap_eV"], "rows": ["0.0 | 0.0 | 0.0 | 0.0 | 0.0 | 0.0 | 2.593 | 0.4", "1.0 | 0.52 | 0.4 | 0.2 | -0.4 | -0.4 | 2.595 | 0.36", "2.5 | 1.33 | 2.7 | 0.6 | -1.0 | -1.0 | 2.598 | 0.3", "5.0 | 2.82 | 11.1 | 1.1 | -1.9 | -1.9 | 2.605 | 0.18", "7.5 | 4.47 | 25.7 | 1.8 | -2.7 | -2.7 | 2.614 | 0.0", "10.0 | 6.22 | 46.6 | 2.4 | -3.5 | -3.5 | 2.624 | 0.0", "12.5 | 8.06 | 74.3 | 3.2 | -4.2 | -4.2 | 2.636 | 0.0", "15.0 | 9.92 | 108.6 | 4.0 | -4.9 | -4.9 | 2.649 | 0.0", "17.5 | 11.7 | 149.3 | 4.9 | -5.5 | -5.5 | 2.664 | 0.0", "20.0 | 13.4 | 196.1 | 5.8 | -6.1 | -6.1 | 2.679 | 0.0", "22.5 | 14.9 | 248.0 | 6.6 | -6.7 | -6.7 | 2.695 | 0.0", "25.0 | 16.1 | 304.1 | 7.4 | -7.3 | -7.3 | 2.712 | 0.0", "27.5 | 16.8 | 362.6 | 7.9 | -8.0 | -8.0 | 2.727 | 0.0", "30.0 | 17.2 | 422.3 | 8.0 | -8.9 | -8.9 | 2.74 | 0.0", "32.5 | 17.0 | 481.4 | 7.8 | -9.8 | -9.8 | 2.753 | 0.0", "35.0 | 15.8 | 536.4 | 6.4 | -11.2 | -11.2 | 2.76 | 0.0"]}, "tests_of_stability_r2SCAN": {"columns": ["strain_percent", "lowest_phonon", "stiffness_of_the_softest_long_wave_GPa"], "rows": ["17.5 | 1.08 THz at q = (0, 0.5, -0.5) | 2.8", "22.5 | 0.95 THz at q = (0, 0.5, -0.5) | -0.1", "25.0 | 0.80 THz at q = (0, 0.5, -0.5) | -1.1", "27.5 | 0.76 THz at q = (0, 0.5, -0.5) | -1.8"]}, "path_PBEsol_strain_percent_and_stress_GPa": "0.0 0.0; 1.0 0.48; 2.5 1.22; 5.0 2.62; 7.5 4.13; 10.0 5.77; 12.5 7.46; 15.0 9.14; 17.5 10.7; 20.0 12.0; 22.5 13.0; 25.0 13.7; 27.5 14.2; 30.0 13.8", "path_RPBE_strain_percent_and_stress_GPa": "0.0 0.0; 1.0 0.45; 2.5 1.16; 5.0 2.46; 7.5 3.88; 10.0 5.34; 12.5 6.83; 15.0 8.33; 17.5 9.73; 20.0 11.0; 22.5 12.0; 25.0 12.7; 27.5 13.1; 30.0 13.3; 31.2 13.2; 32.5 12.8", "at_the_highest_stress_r2SCAN": {"space_group": "I-4m2 (119)", "stresses_xx_yy_zz_yz_xz_xy_GPa_tension_positive": [0.0, 0.0, 17.2, 0.0, 0.0, 0.0], "bonds_in_the_cell_with_their_lengths_unstrained_and_here_ang": ["4 In–As: 2.59 to 2.74"], "structure": {"cell_ang": [[2.729, 2.729, 0.0], [0.0, 2.729, 3.892], [2.729, 0.0, 3.892]], "atoms_ang": ["In 0.000 0.000 0.000", "As 1.364 1.364 1.946"]}}, "gaps_there_on_HSE06's_mesh_eV": {"HSE06": 0.0, "r2SCAN": 0.0}, "run_times": ["r²SCAN relaxation of the crystal, in VASP, 2 runs (2 atoms): 167 to 173 s each on 16 vCPUs (AMD EPYC, Intel Xeon).", "r²SCAN relaxations along the path, in VASP (2 atoms): 1,153 s on 16 vCPUs (AMD EPYC).", "r²SCAN single point at the peak, and a trial of moments, in VASP (2 atoms): 283 s on 16 vCPUs (AMD EPYC).", "HSE06 single point at the peak, in VASP (2 atoms): 709 s on 32 vCPUs (Intel Xeon).", "r²SCAN single point at the peak, in VASP (2 atoms): 19 s on 16 vCPUs (AMD EPYC).", "r²SCAN phonons and stiffness of the unstrained crystal, in VASP (32 atoms): 4,674 s on 32 vCPUs (AMD EPYC).", "r²SCAN phonons and stiffness of the strained crystal, in VASP, 4 runs (32 atoms): 6,099 to 9,177 s each on 32 vCPUs (AMD EPYC).", "PBEsol relaxation of the crystal, in VASP (2 atoms): 51 s on 16 vCPUs (Intel Xeon).", "PBEsol relaxations along the path, in VASP (2 atoms): 487 s on 16 vCPUs (Intel Xeon).", "RPBE relaxation of the crystal, in VASP (2 atoms): 41 s on 16 vCPUs (Intel Xeon).", "RPBE relaxations along the path, in VASP (2 atoms): 463 s on 16 vCPUs (Intel Xeon)."]}